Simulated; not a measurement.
{"formula": "Zr5Mn4Rh", "space_group": "P4/mmm", "property": "plasma frequency and Fermi velocity", "method": {"name": "r²SCAN", "program": "The DFT code and BoltzTraP2 26.3.1", "known_error": "In our tests on 28 metals, its plasma frequencies missed the measured ones by 13% in the median and were mostly too high, most of all in the magnets Fe and FeSn, at 1.7 and 2.6 times the measured."}, "notes": ["BoltzTraP2 interpolated the bands from 1095 irreducible k-points. The sums over the Fermi surface are at 300 K, without spin–orbit coupling. The plasma frequency is Drude's, unscreened. All electrons are taken to have one mean free path λ, which isn't calculated. Correlations that make electrons heavier are left out.", "These are the figures of the magnetic order that is given, and can change much with that order.", "The remaining notes are on the crystal's structure and ground state.", "r²SCAN can give a metal moments that are too large, or that the real one lacks, and can choose the wrong order.", "r²SCAN's large moments on Mn made several metals' volumes over 5% too large in our tests."], "caution": "The crystal's structure or ground state is in some doubt; see the notes after the results.", "structure": {"cell": {"a": 3.235, "c": 17.837}, "sites": [["Zr", "1a", 0, 0, 0], ["Zr", "2g", 0, 0, 0.2057], ["Zr", "2g", 0, 0, 0.4064], ["Mn", "2h", 0.5, 0.5, 0.1015], ["Mn", "2h", 0.5, 0.5, 0.3093], ["Rh", "1d", 0.5, 0.5, 0.5]], "relaxed_in": "r²SCAN", "starting_structure": "a guess, made by putting other elements into a known structure and scaling its cell"}, "values": {"plasma_frequency_eV": 3.64, "rms_fermi_velocity_1e5_m_per_s": 3.23, "resistivity_times_mean_free_path_1e-16_ohm_m2": 12.8, "lowest_plasma_frequency_eV": 0.91, "highest_plasma_frequency_eV": 4.41, "resistivity_times_mean_free_path_along_best_axis_1e-16_ohm_m2": 8.75, "resistivity_times_mean_free_path_along_worst_axis_1e-16_ohm_m2": 173}, "ground_state": {"method": "r²SCAN", "program": "dft", "energy_above_hull_meV_per_atom": 106, "magnetic_order": "antiferromagnetic", "kind_of_order_is_decided_in_this_method": false}, "notes_on_the_results": {"notes": ["The plasma frequency is 4.41 eV in the ab plane and 0.91 along c, with a root mean square of 3.64. On their own k-mesh, these sums have 0.91 states per eV and atom at the Fermi level.", "The resistivity times λ is 8.75 × 10⁻¹⁶ Ω m² in the ab plane and 173 along c, with a harmonic mean of 12.8.", "The remaining notes are on the crystal's structure and ground state.", "The magnetic order is undecided, since the lowest states are too close to rank with confidence."]}, "run_times": {"this_property": ["r²SCAN single point with band energies, 17 runs (20 atoms, 242 k-points, spin-polarised): from 46 s (bands at 36 k-points) to 2.3 min (bands at 274 k-points) on 16 vCPUs (AMD EPYC), summing to 29 min.", "BoltzTraP2, band interpolation and Boltzmann transport, 5 runs (20 atoms, 42 bands): from 5 s (36 irreducible k-points) to 16 s (1,095 irreducible k-points) on 4 vCPUs (AMD EPYC), summing to 42 s.", "Together these used 7.8 vCPU-hours."]}}